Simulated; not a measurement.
{"material": "R-3c IrF₃(10-14) on Ia-3 Lu₂O₃(110)", "family": "junctions of semiconductors and insulators", "design": {"substrate": "Lu2O3", "film": "IrF3", "fit": 1}, "method": "One abrupt interface between two stoichiometric slabs in vacuum, at 0 K, with the film strained to the substrate. Indices are on the axes of each space group's standard setting. Each crystal was relaxed beforehand in r²SCAN+rVV10 in VASP. The learned potential PET-MAD ranked its faces and endings, and with D3 chose the arrangement, and but for magnetic metals and some other magnets set the film's thinning and inner displacements and each slab's far face, which DFT holds as they are. r²SCAN+rVV10 in our DFT code (PAW, 480 eV, dipole correction) relaxed up to 6 Å on each side of the interface, and the same atoms of each slab alone, for up to three pairs of endings. The values are those of the pair with the highest work of separation less the cost of its two cuts, which is the potential's less what the bare slabs gain in DFT. Band edges are those of the unstrained bulk crystals in HSE06, plus any spin–orbit shift from r²SCAN in VASP, lined up by the atoms' potentials in each slab's middle, and followed to the interface along any field there.", "check_against_measurements": {"summary": "The valence offsets were compared with published measurements on 103 pairs, whatever face was measured, and the conduction offsets on 40, many of them derived from measured gaps. They were 0.91 and 0.93 eV off (root mean square). Half of the valence offsets were within 0.38 eV, but 19 missed by over 1 eV, and the worst by 3.9 eV. Sorted afterwards, those with a face that is said to be made neutral by a partly filled plane, or with a warning of a field, did no better than predicting no change, and those with a gap of over 6 eV were about 1.2 eV off. The work and the dipole are unchecked. About a fifth of the library was added after this comparison: most of its magnets, ordered alloys and semimetals, every crystal of over 24 atoms, and those with Pr, Nd or a noble gas.", "properties": {"valence offset": {"bar": "missed, with a mean error in a change of 0.92 eV, against a bar of 0.35 and 1.76 for predicting no change", "least_change_taken_as_resolved": "0.95 eV"}, "conduction offset": {"bar": "missed, with a mean error in a change of 0.70 eV, against a bar of 0.35 and 1.42 for predicting no change", "least_change_taken_as_resolved": "0.95 eV"}}}, "warnings": ["The 4f electrons of Lu are held in the core, as for a trivalent atom, by pslibrary's PAW files with an added f projector that was set by agreement with VASP.", "Only those faces of Lu₂O₃ that have small cells were tried, so it may have one of lower energy.", "Nothing tests how far the two crystals would react in time, or whether this interface could be grown. Other faces, endings or oxygen contents can give very different values."], "caution": "Some of these results are doubtful; see the notes after them.", "substrate": {"formula": "Lu2O3", "space_group": "Ia-3", "face": "(110)", "cells_in_the_ending": 1, "outer_planes_before_relaxing": "LuO₃, Lu₃O₂ at 0.4 Å, O at 0.6 Å, Lu₃O₃ at 2.0 Å", "on_the_relaxed_bare_face": "each element's outermost atom lies at a depth of 0.0 Å for O and 0.2 Å for Lu", "hse06_gap_eV": 5.72, "r2scan_rvv10_gap_without_spin_orbit_coupling_eV": 4.64, "spin_orbit_coupling_included": true, "bare_ionisation_energy_eV": 6.21, "bare_electron_affinity_eV": 0.5}, "film": {"formula": "IrF3", "space_group": "R-3c", "face": "(10-14)", "cells_in_the_ending": 1, "outer_planes_before_relaxing": "F₂, Ir₂F₂ at 0.9 Å, F₂ at 1.7 Å, F₂ at 2.7 Å", "on_the_relaxed_bare_face": "each element's outermost atom lies at a depth of 0.0 Å for F and 1.1 Å for Ir", "note": "The lattice lengths are the unstrained crystal's, and the bare levels the strained film's.", "hse06_gap_eV": 3.23, "r2scan_rvv10_gap_without_spin_orbit_coupling_eV": 1.74, "spin_orbit_coupling_included": true, "bare_ionisation_energy_eV": 7.79, "bare_electron_affinity_eV": 4.56}, "fit": "2 cells of IrF₃(10-14) on 1 of Lu₂O₃(110), with [12-3-1] along [1-1-1], in 74.1 Å² and 212 atoms; the film is strained by +4.7% and +0.0% in the plane and −3.1% along its normal", "values": {"valence_offset_eV": 1.1, "conduction_offset_eV": -1.39, "work_of_separation_J_per_m2": 3.06, "shortest_distance_across_A": 1.97, "interface_dipole_eV": 2.67, "alignment": "straddling (type I), with the lower conduction edge in IrF₃ and the higher valence edge in IrF₃"}, "standard_errors": {}, "definitions": {"valence_offset_eV": "The film's valence edge less the substrate's.", "conduction_offset_eV": "The film's conduction edge less the substrate's.", "work_of_separation_J_per_m2": "The energy to part the interface into two relaxed slabs, with the film still strained.", "shortest_distance_across_A": "The shortest distance between an atom of the substrate and one of the film.", "interface_dipole_eV": "How far joining raises the film's levels against the substrate's, from where a common vacuum level puts them."}, "search": ["the learned potential PET-MAD, with D3's dispersion, relaxed 120 placings of 6 pairs of endings, and has a work of separation of 2.99 J/m² for this one", "Lu₂O₃ ends, before relaxing and in one cell of its face, in LuO₃, Lu₃O₂ at 0.4 Å, O at 0.6 Å, Lu₃O₃ at 2.0 Å", "IrF₃ ends, before relaxing and in one cell of its face, in F₂, Ir₂F₂ at 0.9 Å, F₂ at 1.7 Å, F₂ at 2.7 Å"], "other_endings": ["in the same DFT with Lu₂O₃ ending in Lu₃O₃, LuO₃ at 0.4 Å, LuO₃ at 1.8 Å, Lu₃O₂ at 2.2 Å and IrF₃ ending in F, F at 0.9 Å, Ir₂F₂ at 1.8 Å, F₂ at 2.7 Å (the cut goes through a plane of F₂, and leaves it partly filled, with F), which ranks 0.16 J/m² behind: valence offset +1.12 eV, conduction offset −1.36 eV, dipole +3.37 eV and work of separation 2.94 J/m², with a bare ionisation energy of 6.00 eV for Lu₂O₃, a bare ionisation energy of 8.25 eV for IrF₃ and Ir–O nearest across (its joined cell's furthest atom, of F, moved 2.96 Å; less sure, for next to no gap in the joined cell, states deep in a bare slab's gap and a rearranged joined cell)", "in the same DFT with Lu₂O₃ ending in Lu₃O₃, LuO₃ at 0.4 Å, LuO₃ at 1.8 Å, Lu₃O₂ at 2.2 Å, which ranks 0.17 J/m² behind: valence offset +1.29 eV, conduction offset −1.20 eV, dipole +3.08 eV and work of separation 2.89 J/m², with a bare ionisation energy of 6.00 eV for Lu₂O₃ and Ir–O nearest across (its joined cell's furthest atom, of F, moved 0.56 Å; less sure, for states deep in a bare slab's gap)"], "bonding": "shortest distance across 1.97 Å (Ir–O, the film's atom first); contacts within 1.17 times their covalent radii and 0.7 Å of both atoms' shortest: Ir–O 5.4 per nm² at 1.97–2.07 Å, F–Lu 13.5 per nm² at 2.10–2.64 Å", "structure": {"cell_A": [[8.868, 0.0, 0.0], [-2.956, 8.36, 0.0], [0.0, 0.0, 50.4]], "symbols": "Lu O O O Lu Lu O O O Lu O Lu O O Lu Lu O O Lu O Lu O O O Lu Lu O O O Lu O Lu O O Lu Lu O O Lu O Lu O O O Lu Lu O O O Lu O Lu O O Lu Lu O O Lu O Lu O O O Lu Lu O O O Lu O Lu O O Lu Lu O O Lu O Lu O O O Lu Lu O O O Lu O Lu O O Lu Lu O O Lu O F F Ir Ir F F F F F F Ir Ir F F F F F F Ir Ir F F F F F F Ir Ir F F F F F F Ir Ir F F F F F F Ir Ir F F F F F F Ir Ir F F F F F F Ir Ir F F F F F F Ir Ir F F F F F F Ir Ir F F F F F F Ir Ir F F F F F F Ir Ir F F F F F F Ir Ir F F F F F F Ir Ir F F F F", "substrate_atoms": 100, "positions_from_the_learned_potential_A": [[1.67, 4.94, 7.63], [5.23, 7.74, 7.56], [4.97, 0.75, 7.55], [3.8, 4.96, 7.63], [4.21, 2.81, 7.82], [-1.71, 7.02, 7.84], [6.28, 3.16, 7.95], [1.95, 2.93, 7.9], [-0.44, 5.33, 7.72], [7.05, 1.13, 8.0], [-0.74, 8.27, 9.16], [4.24, 6.38, 9.13], [1.95, 6.17, 9.29], [-0.46, 2.19, 9.45], [-1.44, 4.14, 9.38], [1.44, 8.33, 9.47], [6.37, 6.11, 9.56], [3.9, 2.1, 9.81], [1.64, 1.95, 9.77], [6.57, 0.08, 9.83], [-1.29, 7.15, 11.13], [6.37, 3.15, 11.18], [3.95, 5.44, 11.15], [-0.45, 5.08, 11.27], [1.68, 5.51, 11.36], [7.56, 1.33, 11.34], [1.97, 3.37, 11.43], [0.81, 7.6, 11.51], [0.82, 0.75, 11.52], [4.25, 3.29, 11.58], [3.79, 8.36, 12.85], [7.19, 4.32, 12.93], [-2.25, 6.5, 12.93], [3.66, 1.77, 13.08], [4.43, 6.27, 13.17], [1.48, 2.09, 13.17], [-0.7, 2.41, 13.25], [2.25, 6.04, 13.4], [1.67, 8.22, 13.41], [5.08, 4.18, 13.49], [7.59, 0.91, 14.74], [2.12, 3.41, 14.82], [-0.83, 4.95, 14.82], [0.97, 0.82, 14.9], [-1.67, 7.04, 14.98], [4.24, 2.86, 14.98], [0.45, 7.46, 15.06], [4.94, 7.13, 15.14], [5.46, 1.05, 15.14], [1.28, 5.36, 15.22], [5.21, 4.09, 16.47], [1.28, 2.23, 16.55], [7.9, 2.05, 16.55], [2.51, 6.41, 16.7], [4.43, -0.0, 16.79], [-1.48, 4.18, 16.79], [3.4, 1.95, 16.87], [-1.98, 6.31, 17.02], [4.63, 6.13, 17.03], [0.7, 4.27, 17.11], [4.63, 3.0, 18.36], [0.45, 7.31, 18.44], [0.97, 1.23, 18.44], [5.46, 0.9, 18.52], [7.59, 1.32, 18.6], [1.67, 5.5, 18.6], [4.94, 7.54, 18.68], [6.74, 3.41, 18.76], [3.79, 4.95, 18.76], [-1.67, 7.45, 18.84], [0.86, 4.21, 20.15], [4.22, 0.14, 20.22], [3.7, 2.36, 20.22], [6.61, 5.94, 20.35], [1.5, 2.09, 20.45], [4.43, 6.26, 20.46], [2.25, 6.6, 20.58], [8.17, 1.87, 20.6], [-1.26, 4.06, 20.65], [-0.86, 8.34, 20.64], [1.7, 5.09, 22.12], [5.07, 7.56, 22.15], [5.05, 0.79, 22.15], [3.93, 5.07, 22.32], [4.25, 2.91, 22.3], [-1.64, 7.05, 22.26], [6.4, 3.35, 22.33], [2.03, 2.95, 22.39], [-0.43, 5.25, 22.46], [7.2, 1.21, 22.4], [2.45, 0.13, 23.21], [4.33, 6.52, 23.97], [1.96, 6.27, 24.15], [-0.37, 2.19, 23.71], [-1.25, 4.07, 24.05], [4.41, 0.07, 24.12], [6.49, 6.36, 24.32], [3.78, 2.26, 24.35], [1.62, 1.75, 24.22], [6.65, 0.38, 24.31], [5.6, 3.71, 42.81], [4.1, 7.83, 42.85], [8.42, 0.11, 41.67], [-0.45, 6.38, 41.67], [7.47, 1.87, 41.77], [6.44, 6.69, 41.77], [-0.74, 4.52, 40.8], [4.15, 5.18, 40.8], [4.77, 7.94, 39.89], [5.74, 3.03, 39.89], [7.31, 4.02, 39.05], [4.37, 6.12, 39.05], [6.35, 5.78, 39.07], [2.39, 6.45, 39.06], [3.98, 4.33, 38.22], [0.0, 4.99, 38.22], [6.5, 3.55, 37.25], [4.57, 7.03, 37.25], [-2.74, 8.01, 36.45], [0.21, 5.92, 36.45], [2.19, 5.58, 36.45], [-1.76, 6.26, 36.44], [-0.18, 4.11, 35.65], [4.73, 4.82, 35.65], [5.28, 7.54, 34.68], [6.31, 2.67, 34.68], [-1.0, 3.65, 33.88], [4.91, 5.74, 33.88], [6.88, 5.39, 33.88], [2.93, 6.08, 33.87], [4.51, 3.93, 33.08], [0.56, 4.63, 33.08], [7.02, 3.18, 32.11], [5.09, 6.66, 32.12], [-2.22, 7.64, 31.31], [0.73, 5.55, 31.31], [2.71, 5.21, 31.31], [-1.24, 5.89, 31.3], [3.3, 7.92, 30.51], [5.25, 4.45, 30.51], [5.85, 7.12, 29.53], [6.86, 2.39, 29.58], [-0.43, 3.26, 28.65], [5.47, 5.3, 28.72], [-1.41, 5.0, 28.7], [3.5, 5.69, 28.68], [5.04, 3.51, 27.96], [7.06, 0.25, 28.23], [7.64, 2.65, 26.78], [5.8, 5.87, 26.83], [4.3, 2.95, 26.13], [7.09, 0.68, 26.26], [3.48, 4.78, 25.77], [-0.5, 5.45, 26.0], [3.88, 7.12, 26.05], [5.83, 3.72, 25.14], [-0.31, 7.89, 42.81], [1.15, 3.65, 42.85], [2.51, 4.29, 41.67], [5.46, 2.2, 41.67], [1.55, 6.05, 41.77], [3.48, 2.51, 41.77], [5.18, 0.34, 40.8], [1.19, 1.0, 40.8], [1.81, 3.76, 39.89], [-0.17, 7.21, 39.89], [1.4, 8.2, 39.05], [1.42, 1.94, 39.05], [3.39, 1.6, 39.07], [-0.57, 2.27, 39.06], [1.03, 0.15, 38.22], [5.92, 0.81, 38.22], [0.58, 7.73, 37.25], [1.61, 2.85, 37.25], [3.17, 3.83, 36.45], [6.12, 1.74, 36.45], [8.1, 1.4, 36.45], [4.15, 2.08, 36.44], [2.77, 8.29, 35.65], [1.78, 0.64, 35.65], [2.32, 3.36, 34.68], [0.39, 6.85, 34.68], [1.95, 7.83, 33.88], [1.95, 1.56, 33.88], [3.92, 1.21, 33.88], [-0.02, 1.9, 33.87], [-1.4, 8.11, 33.08], [6.47, 0.45, 33.08], [1.11, 7.36, 32.11], [2.13, 2.48, 32.12], [3.69, 3.46, 31.31], [6.65, 1.37, 31.31], [-0.25, 1.03, 31.31], [4.67, 1.71, 31.3], [0.34, 3.74, 30.51], [2.3, 0.27, 30.51], [2.86, 2.96, 29.54], [0.94, 6.41, 29.5], [2.51, 7.46, 28.78], [2.47, 1.15, 28.72], [4.45, 0.82, 28.83], [0.5, 1.48, 28.63], [-0.93, 7.7, 27.94], [1.12, 4.23, 27.69], [1.65, 7.01, 27.01], [2.62, 2.16, 26.94], [-1.66, 7.09, 26.11], [1.51, 5.32, 25.95], [0.22, 0.43, 25.99], [5.11, 1.1, 26.33], [1.05, 3.81, 24.8], [2.75, 0.01, 25.62]], "relaxed_positions_A": [[1.67, 4.94, 7.63], [5.23, 7.74, 7.56], [4.97, 0.75, 7.55], [3.8, 4.96, 7.63], [4.21, 2.81, 7.82], [-1.71, 7.02, 7.84], [6.28, 3.16, 7.95], [1.95, 2.93, 7.9], [-0.44, 5.33, 7.72], [7.05, 1.13, 8.0], [-0.74, 8.27, 9.16], [4.24, 6.38, 9.13], [1.95, 6.17, 9.29], [-0.46, 2.19, 9.45], [-1.44, 4.14, 9.38], [1.44, 8.33, 9.47], [6.37, 6.11, 9.56], [3.9, 2.1, 9.81], [1.64, 1.95, 9.77], [6.57, 0.08, 9.83], [-1.29, 7.15, 11.13], [6.37, 3.15, 11.18], [3.95, 5.44, 11.15], [-0.45, 5.08, 11.27], [1.68, 5.51, 11.36], [7.56, 1.33, 11.34], [1.97, 3.37, 11.43], [0.81, 7.6, 11.51], [0.82, 0.75, 11.52], [4.25, 3.29, 11.58], [3.79, 8.36, 12.85], [7.19, 4.32, 12.93], [-2.25, 6.5, 12.93], [3.66, 1.77, 13.08], [4.43, 6.27, 13.17], [1.48, 2.09, 13.17], [-0.7, 2.41, 13.25], [2.25, 6.04, 13.4], [1.67, 8.22, 13.41], [5.08, 4.18, 13.49], [7.59, 0.91, 14.74], [2.12, 3.41, 14.82], [-0.83, 4.95, 14.82], [0.97, 0.82, 14.9], [-1.67, 7.04, 14.98], [4.24, 2.86, 14.98], [0.45, 7.46, 15.06], [4.94, 7.13, 15.14], [5.46, 1.05, 15.14], [1.28, 5.36, 15.22], [5.21, 4.09, 16.47], [1.28, 2.23, 16.55], [7.9, 2.05, 16.55], [2.51, 6.41, 16.7], [4.43, 0.0, 16.79], [-1.48, 4.18, 16.79], [3.4, 1.95, 16.87], [-1.98, 6.31, 17.02], [4.63, 6.13, 17.03], [0.7, 4.27, 17.11], [4.63, 3.0, 18.36], [0.45, 7.31, 18.44], [0.97, 1.23, 18.44], [5.46, 0.9, 18.52], [7.59, 1.32, 18.6], [1.67, 5.5, 18.6], [4.94, 7.54, 18.68], [6.74, 3.41, 18.76], [3.79, 4.95, 18.76], [-1.67, 7.45, 18.84], [0.87, 4.21, 20.14], [4.21, 0.14, 20.19], [3.69, 2.34, 20.19], [6.6, 5.95, 20.34], [1.5, 2.08, 20.41], [4.43, 6.27, 20.43], [2.25, 6.59, 20.55], [8.18, 1.88, 20.59], [-1.25, 4.06, 20.63], [-0.86, 8.35, 20.62], [1.69, 5.07, 22.06], [5.06, 7.56, 22.12], [5.03, 0.8, 22.11], [3.92, 5.07, 22.28], [4.25, 2.92, 22.23], [-1.65, 7.05, 22.22], [6.4, 3.34, 22.3], [2.04, 2.95, 22.34], [-0.43, 5.24, 22.42], [7.18, 1.21, 22.36], [2.41, 0.12, 23.19], [4.31, 6.53, 23.9], [1.98, 6.28, 24.07], [-0.39, 2.19, 23.65], [-1.26, 4.06, 23.98], [4.38, 0.08, 24.05], [6.46, 6.33, 24.25], [3.78, 2.23, 24.27], [1.62, 1.78, 24.13], [6.6, 0.34, 24.23], [5.65, 3.69, 42.69], [4.15, 7.81, 42.72], [8.47, 0.09, 41.55], [-0.4, 6.35, 41.55], [7.52, 1.85, 41.65], [6.49, 6.67, 41.65], [-0.69, 4.5, 40.68], [4.2, 5.16, 40.67], [4.82, 7.92, 39.76], [5.79, 3.01, 39.77], [7.36, 3.99, 38.93], [4.42, 6.1, 38.93], [6.4, 5.76, 38.95], [2.44, 6.43, 38.93], [4.03, 4.31, 38.1], [0.05, 4.96, 38.1], [6.55, 3.53, 37.13], [4.62, 7.01, 37.13], [-2.69, 7.99, 36.33], [0.26, 5.9, 36.33], [2.24, 5.56, 36.33], [-1.71, 6.24, 36.32], [-0.13, 4.09, 35.53], [4.78, 4.79, 35.53], [5.33, 7.52, 34.56], [6.36, 2.65, 34.56], [-0.95, 3.63, 33.76], [4.96, 5.71, 33.76], [6.93, 5.37, 33.76], [2.98, 6.06, 33.75], [4.56, 3.9, 32.96], [0.61, 4.61, 32.96], [7.07, 3.16, 31.99], [5.14, 6.64, 31.99], [-2.17, 7.62, 31.19], [0.78, 5.53, 31.19], [2.76, 5.19, 31.19], [-1.19, 5.87, 31.18], [3.35, 7.9, 30.39], [5.3, 4.42, 30.39], [5.89, 7.11, 29.41], [6.91, 2.39, 29.47], [-0.4, 3.25, 28.54], [5.51, 5.29, 28.61], [-1.38, 4.99, 28.58], [3.53, 5.69, 28.56], [5.07, 3.49, 27.86], [7.09, 0.24, 28.16], [7.68, 2.67, 26.69], [5.82, 5.83, 26.71], [4.31, 2.94, 26.03], [7.09, 0.68, 26.17], [3.5, 4.77, 25.65], [-0.49, 5.45, 25.88], [3.92, 7.11, 25.98], [5.86, 3.69, 25.07], [-0.26, 7.87, 42.69], [1.2, 3.63, 42.72], [2.56, 4.27, 41.55], [5.51, 2.17, 41.55], [1.6, 6.03, 41.65], [3.53, 2.49, 41.65], [5.23, 0.32, 40.68], [1.24, 0.98, 40.67], [1.86, 3.74, 39.76], [-0.12, 7.19, 39.77], [1.45, 8.18, 38.93], [1.47, 1.92, 38.93], [3.44, 1.58, 38.95], [-0.52, 2.25, 38.93], [1.08, 0.13, 38.1], [5.97, 0.78, 38.1], [0.63, 7.71, 37.13], [1.66, 2.83, 37.13], [3.22, 3.81, 36.33], [6.17, 1.72, 36.33], [8.15, 1.38, 36.33], [4.2, 2.06, 36.32], [2.82, 8.27, 35.53], [1.83, 0.61, 35.53], [2.37, 3.34, 34.56], [0.44, 6.83, 34.56], [2.0, 7.81, 33.76], [2.0, 1.53, 33.76], [3.97, 1.19, 33.76], [0.03, 1.88, 33.75], [-1.35, 8.08, 32.96], [6.52, 0.43, 32.96], [1.16, 7.34, 31.99], [2.18, 2.46, 31.99], [3.74, 3.44, 31.19], [6.7, 1.35, 31.19], [-0.2, 1.01, 31.19], [4.72, 1.69, 31.18], [0.39, 3.72, 30.39], [2.35, 0.24, 30.39], [2.9, 2.96, 29.42], [0.97, 6.4, 29.38], [2.54, 7.45, 28.67], [2.5, 1.15, 28.61], [4.48, 0.81, 28.73], [0.54, 1.48, 28.51], [-0.92, 7.7, 27.85], [1.14, 4.24, 27.6], [1.64, 7.01, 26.93], [2.61, 2.18, 26.84], [-1.65, 7.09, 26.0], [1.53, 5.33, 25.84], [0.23, 0.43, 25.92], [5.1, 1.08, 26.24], [1.06, 3.83, 24.69], [2.77, 0.02, 25.57]], "largest_force_eV_per_A": 0.029}, "notes_on_the_results": {"known_limit": "Where our DFT code holds a lanthanide's 4f shell in the core, it uses pslibrary's PAW files with an added f projector. That projector was set by agreement with VASP, so a repeat in VASP isn't wholly independent. Our DFT code often warns that a k-mesh, which is shifted off Γ, lacks the crystal's symmetry. For 107 bulk crystals with that warning, the HSE06 gaps were within 0.1 eV of VASP's. Its effect on the slabs is untested. ", "warnings": ["Alone, the slab of IrF₃ has states deep in its gap, as a face that isn't fully reconstructed does. Its bare levels, the dipole and the work may therefore be far from a real surface's, and so may the line-up where the crystals hardly bond."]}, "run_times": ["structure search with the learned potential PET-MAD and D3 (212 atoms): 1,219 s on 16 vCPUs (AMD EPYC).", "r²SCAN+rVV10 potentials and edges of a bulk crystal in our DFT code (40 atoms): 13 s on 16 vCPUs (AMD EPYC).", "HSE06 band edges of a bulk crystal in our DFT code (40 atoms): 102 s on 60 vCPUs (AMD EPYC).", "r²SCAN+rVV10 potentials and edges of a bulk crystal in our DFT code (8 atoms): 5 s on 16 vCPUs (AMD EPYC).", "HSE06 band edges of a bulk crystal in our DFT code (8 atoms): 9 s on 16 vCPUs (AMD EPYC).", "r²SCAN+rVV10 relaxation of a slab in our DFT code, 9 runs (100 to 212 atoms): 330 to 5,835 s each on 16 vCPUs (AMD EPYC, Intel Xeon).", "r²SCAN+rVV10 single point of a slab in our DFT code, 3 runs (212 atoms): 1,199 to 1,355 s each on 60 vCPUs (Intel Xeon).", "r²SCAN+rVV10 single point of a slab in our DFT code, 2 runs (100 atoms): 483 to 650 s each on 16 vCPUs (Intel Xeon).", "r²SCAN+rVV10 relaxation of a slab in our DFT code, 2 runs (112 atoms): 164 to 262 s each on 16 vCPUs (Intel Xeon).", "r²SCAN+rVV10 single point of a slab in our DFT code, 2 runs (112 atoms): 189 to 251 s each on 16 vCPUs (Intel Xeon)."]}